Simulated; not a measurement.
{"formula": "Y2W2O7(TeO3)2", "space_group": "P-1", "property": "orbital make-up of the electronic states", "method": {"name": "r²SCAN, with Löwdin's projections of the states", "program": "our DFT code", "known_error": "In our tests on 61 crystals, our DFT code and VASP agreed within 0.05 eV on a centre and 1 point on a share nine times in ten, but another choice of orbitals often changes a share by 10 to 60% of itself, and typically moves a centre by 0.1 eV, or by 0.3 for an early metal's d and 0.7 for a metal's p."}, "notes": ["Our DFT code projects the states on free atoms' orbitals, made orthogonal by Löwdin's method, and our own script averages over energy, so counts and shares are approximate.", "A shell's centre is the mean energy of the middle 80% of its filled states, over all its element's atoms, and its marks are the means around their 10% and 90% points. Its count includes its share of the bonds, so a formally empty shell has one too.", "What a shell has below the lowest energy that is counted, as in the 2s bands of N, O and F, is left out, so its count can be short.", "Energies are from the valence-band top, and states are counted down to −12 eV, or −17 for Te 5s. A shell may have gaps between its marks, so its centre is a mean and needn't be a level. Weight in a distant band can pull a mark far out, and the centre too.", "The shares of the highest filled and the lowest empty state are means over any states that are degenerate with them. Those within 0.3 eV can differ, since a flatter band nearby can outweigh that state.", "The rest of the states lies in shells that aren't named, such as most elements' outer s, or in no orbital, as between the atoms. Most metals' empty p shells aren't projected on, so their neighbours' counts and shares take in part of that weight.", "The d shell of Y is wide enough to take in part of the neighbours' states, so its weight in the filled states can be too high.", "These states are calculated without spin–orbit coupling, which would split Te 5p and W 5d.", "The remaining notes are on the crystal's structure and ground state.", "In a wide-gap oxide of Ti, V, Nb, Ta, Mo or W, the gap in r²SCAN is typically 0 to 15% below the measured edge of absorption, by our tests."], "structure": {"cell": {"a": 6.509, "b": 6.869, "c": 11.413, "alpha": 90.39, "beta": 98.11, "gamma": 93.61}, "sites": [["Y", "2i", 0.1279, 0.382, 0.3622], ["Y", "2i", 0.2749, 0.8682, 0.8845], ["W", "2i", 0.2461, 0.8917, 0.187], ["W", "2i", 0.3845, 0.3642, 0.6996], ["Te", "2i", 0.2526, 0.3936, 0.0467], ["Te", "2i", 0.3346, 0.8138, 0.562], ["O", "2i", 0.0215, 0.0904, 0.8596], ["O", "2i", 0.075, 0.3286, 0.1575], ["O", "2i", 0.1204, 0.6457, 0.4894], ["O", "2i", 0.1437, 0.4437, 0.7218], ["O", "2i", 0.179, 0.8378, 0.687], ["O", "2i", 0.234, 0.6766, 0.0461], ["O", "2i", 0.2852, 0.0579, 0.3097], ["O", "2i", 0.2926, 0.6631, 0.2798], ["O", "2i", 0.3153, 0.2474, 0.559], ["O", "2i", 0.3477, 0.0512, 0.0685], ["O", "2i", 0.4182, 0.1556, 0.799], ["O", "2i", 0.483, 0.5831, 0.8568], ["O", "2i", 0.5003, 0.3965, 0.3755]], "relaxed_in": "r²SCAN", "starting_structure": "a guess, made by putting other elements into another crystal's structure, and relaxing or resizing it with learned potentials"}, "values": {"filled_shells": {"Y 4d": {"electrons_per_atom": 1.1, "centre_eV": -3.25, "lower_mark_eV": -5.6, "upper_mark_eV": -1.3}, "W 5d": {"electrons_per_atom": 3.1, "centre_eV": -4.35, "lower_mark_eV": -5.7, "upper_mark_eV": -2.4}, "Te 5s": {"electrons_per_atom": 1.4, "centre_eV": -7.85, "lower_mark_eV": -9.8, "upper_mark_eV": -0.7}, "Te 5p": {"electrons_per_atom": 1.9, "centre_eV": -4.05, "lower_mark_eV": -5.8, "upper_mark_eV": -1.0}, "O 2p": {"electrons_per_atom": 4.9, "centre_eV": -2.6, "lower_mark_eV": -5.3, "upper_mark_eV": -0.8}}, "shares_within_0.3_eV_of_the_valence_band_top_percent": {"O 2p": 77, "Te 5s": 9, "Te 5p": 9, "Y 4d": 1, "W 5d": 1, "the rest": 3}, "shares_within_0.3_eV_of_the_conduction_band_bottom_percent": {"W 5d": 52, "O 2p": 25, "Te 5p": 13, "Y 4d": 4, "the rest": 6}, "shares_of_the_highest_filled_state_percent": {"O 2p": 75, "Te 5p": 10, "Te 5s": 10, "W 5d": 1, "the rest": 3}, "shares_of_the_lowest_empty_state_percent": {"W 5d": 53, "O 2p": 22, "Te 5p": 13, "Y 4d": 5, "the rest": 6}}, "ground_state": {"method": "r²SCAN", "program": "our DFT code", "energy_above_hull_meV_per_atom": 0, "magnetic_order": "none"}, "run_times": {"this_property": ["Our DFT code, r²SCAN single point with density of states (38 atoms, 48 k-points, 360-point k-mesh for the density of states): 5.4 min on 16 vCPUs (Intel Xeon)."]}}